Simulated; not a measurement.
{"material": "P-4m2 AlInAs₂(100) [zincblende (110)] on R-3c PrAlO₃(11-20)", "family": "junctions of semiconductors and insulators", "design": {"substrate": "PrAlO3", "film": "AlInAs2", "fit": 1}, "method": "One abrupt interface between two stoichiometric slabs in vacuum, at 0 K, with the film strained to the substrate. Indices are on the axes of each space group's standard setting. Each crystal was relaxed beforehand in r²SCAN+rVV10 in VASP. The learned potential PET-MAD ranked its faces and endings, and with D3 chose the arrangement, and but for magnetic metals and some other magnets set the film's thinning and inner displacements and each slab's far face, which DFT holds as they are. r²SCAN+rVV10 in our DFT code (PAW, 480 eV, dipole correction) relaxed up to 6 Å on each side of the interface, and the same atoms of each slab alone, for up to three pairs of endings. The values are those of the pair with the highest work of separation less the cost of its two cuts, which is the potential's less what the bare slabs gain in DFT. Band edges are those of the unstrained bulk crystals in HSE06, plus any spin–orbit shift from r²SCAN in VASP, lined up by the atoms' potentials in each slab's middle, and followed to the interface along any field there.", "check_against_measurements": {"summary": "The valence offsets were compared with published measurements on 103 pairs, whatever face was measured, and the conduction offsets on 40, many of them derived from measured gaps. They were 0.91 and 0.93 eV off (root mean square). Half of the valence offsets were within 0.38 eV, but 19 missed by over 1 eV, and the worst by 3.9 eV. Sorted afterwards, those with a face that is said to be made neutral by a partly filled plane, or with a warning of a field, did no better than predicting no change, and those with a gap of over 6 eV were about 1.2 eV off. The work and the dipole are unchecked. About a fifth of the library was added after this comparison: most of its magnets, ordered alloys and semimetals, every crystal of over 24 atoms, and those with Pr, Nd or a noble gas.", "properties": {"valence offset": {"bar": "missed, with a mean error in a change of 0.92 eV, against a bar of 0.35 and 1.76 for predicting no change", "least_change_taken_as_resolved": "0.95 eV"}, "conduction offset": {"bar": "missed, with a mean error in a change of 0.70 eV, against a bar of 0.35 and 1.42 for predicting no change", "least_change_taken_as_resolved": "0.95 eV"}}}, "warnings": ["Under this face, AlInAs₂'s ordered cell has planes with unlike shares of In and Al, where a random alloy's are alike. So its bare levels and the values belong to this ordering and ending, and needn't be the alloy's.", "The 4f electrons of Pr are held in the core, as for a trivalent atom, by pslibrary's PAW files with an added f projector that was set by agreement with VASP.", "In real PrAlO₃, 4f levels can lie inside this gap, which may then be narrower by over 1 eV, with a higher valence edge, and neither code has them.", "AlInAs₂ is a small ordered cell, which stands for a crystal whose mixed atoms are usually disordered. Its gap and band edges may differ from a random one's by a few tenths of an eV.", "Nothing tests how far the two crystals would react in time, or whether this interface could be grown. Other faces, endings or oxygen contents can give very different values."], "caution": "Some of these results are doubtful; see the notes after them.", "substrate": {"formula": "PrAlO3", "space_group": "R-3c", "lattice_lengths_A": [5.335, 5.335, 12.949], "face": "(11-20)", "cells_in_the_ending": 1, "outer_planes_before_relaxing": "O₂, Pr₂Al₂O at 1.2 Å, O at 1.4 Å, O₄ at 2.6 Å (the cut goes through a plane of O₄, and leaves it partly filled, with O₂)", "on_the_relaxed_bare_face": "each element's outermost atom lies at a depth of 0.0 Å for O, 0.9 Å for Pr and 1.1 Å for Al", "hse06_gap_eV": 5.44, "r2scan_rvv10_gap_without_spin_orbit_coupling_eV": 4.48, "spin_orbit_coupling_included": true, "bare_ionisation_energy_eV": 7.88, "bare_electron_affinity_eV": 2.44}, "film": {"formula": "AlInAs2", "space_group": "P-4m2", "lattice_lengths_A": [4.14, 4.14, 5.898], "face": "(100)", "cells_in_the_ending": 1, "outer_planes_before_relaxing": "AlAs, InAs at 2.1 Å", "on_the_relaxed_bare_face": "each element's outermost atom lies at a depth of 0.0 Å for As, 0.7 Å for Al and 2.1 Å for In", "note": "The lattice lengths are the unstrained crystal's, and the bare levels the strained film's.", "hse06_gap_eV": 1.4, "r2scan_rvv10_gap_without_spin_orbit_coupling_eV": 1.22, "spin_orbit_coupling_included": true, "bare_ionisation_energy_eV": 5.58, "bare_electron_affinity_eV": 4.18}, "fit": "3 cells of AlInAs₂(100) on 2 of PrAlO₃(11-20), with [01-1] along [2-201], in 79.8 Å² and 212 atoms; the film is strained by +4.4% and +4.3% in the plane and −2.5% along its normal", "values": {"valence_offset_eV": 3.54, "conduction_offset_eV": -0.51, "work_of_separation_J_per_m2": 1.41, "shortest_distance_across_A": 1.79, "interface_dipole_eV": 1.23, "alignment": "straddling (type I), with the lower conduction edge in AlInAs₂ and the higher valence edge in AlInAs₂"}, "standard_errors": {}, "definitions": {"valence_offset_eV": "The film's valence edge less the substrate's.", "conduction_offset_eV": "The film's conduction edge less the substrate's.", "work_of_separation_J_per_m2": "The energy to part the interface into two relaxed slabs, with the film still strained.", "shortest_distance_across_A": "The shortest distance between an atom of the substrate and one of the film.", "interface_dipole_eV": "How far joining raises the film's levels against the substrate's, from where a common vacuum level puts them."}, "search": ["the learned potential PET-MAD, with D3's dispersion, relaxed 48 placings of 4 pairs of endings, and has a work of separation of 1.47 J/m² for this one", "PrAlO₃ ends, before relaxing and in one cell of its face, in O₂, Pr₂Al₂O at 1.2 Å, O at 1.4 Å, O₄ at 2.6 Å (the cut goes through a plane of O₄, and leaves it partly filled, with O₂)", "AlInAs₂ ends, before relaxing and in one cell of its face, in AlAs, InAs at 2.1 Å", "AlInAs₂'s indices are on its ordered cell's axes, and its (100) is the (110) face of its parent zincblende", "the potential has no spin, and was given La in place of Pr"], "other_endings": ["in the same DFT with AlInAs₂ ending in InAs, AlAs at 2.1 Å, which ranks 0.54 J/m² behind: valence offset +3.01 eV, conduction offset −1.04 eV, dipole +0.58 eV and work of separation 0.87 J/m², with a bare ionisation energy of 5.46 eV for AlInAs₂ and In–O nearest across (its joined cell's furthest atom, of In, moved 0.69 Å)", "in the same DFT with PrAlO₃ ending in O₂, Pr₂Al₂O at 1.4 Å, O at 1.7 Å, O₄ at 2.8 Å (the cut goes through a plane of O₄, and leaves it partly filled, with O₂), which ranks 0.60 J/m² behind: valence offset +3.55 eV, conduction offset −0.49 eV, dipole +1.35 eV and work of separation 0.98 J/m², with a bare ionisation energy of 7.78 eV for PrAlO₃ and Al–O nearest across (its joined cell's furthest atom, of O, moved 1.24 Å; less sure, for a rearranged joined cell and the start of a reaction or of mixing)"], "bonding": "shortest distance across 1.79 Å (Al–O, the film's atom first); contacts within 1.17 times their covalent radii and 0.7 Å of both atoms' shortest: Al–O 5.0 per nm² at 1.79–1.96 Å, As–Al 1.3 per nm² at 2.79 Å, As–Pr 5.0 per nm² at 2.89–3.48 Å", "structure": {"cell_A": [[-0.065, 7.521, 0.0], [-10.605, 0.0, 0.0], [0.0, 0.0, 56.0]], "symbols": "O O O Pr Pr Al Al O O O O O O Pr Pr Al Al O O O O O O Pr Pr Al Al O O O O O O Pr Pr Al Al O O O O O O Pr Pr Al Al O O O O O O Pr Pr Al Al O O O O O O Pr Pr Al Al O O O O O O Pr Pr Al Al O O O O O O Pr Pr Al Al O O O O O O Pr Pr Al Al O O O O O O Pr Pr Al Al O O O O O O Pr Pr Al Al O O O O O O Pr Pr Al Al O O O O O O Pr Pr Al Al O O O In As Al As In As Al As In As Al As In As Al As In As Al As In As Al As In As Al As In As Al As In As Al As In As Al As In As Al As In As Al As In As Al As In As Al As In As Al As In As Al As In As Al As In As Al As", "substrate_atoms": 140, "positions_from_the_learned_potential_A": [[-3.67, 3.73, 7.04], [-1.67, 0.03, 7.05], [-5.35, 5.64, 7.92], [-2.7, 5.64, 7.97], [-2.67, 1.88, 8.02], [-5.58, 7.5, 8.15], [-5.13, 3.78, 8.15], [-5.32, 1.88, 8.1], [-1.46, 3.82, 9.17], [-3.95, 7.46, 9.18], [-1.26, 7.45, 9.66], [-4.15, 3.83, 9.66], [-2.67, 1.88, 10.61], [-5.32, 1.88, 10.75], [-5.35, 5.64, 10.77], [-2.68, 3.75, 10.76], [-2.66, 0.01, 10.76], [-2.7, 5.64, 10.89], [-4.1, 0.11, 11.98], [-1.24, 3.65, 11.97], [-3.88, 3.64, 12.25], [-1.45, 0.12, 12.25], [-5.35, 5.64, 13.22], [-2.7, 5.64, 13.44], [-2.67, 1.88, 13.44], [-5.37, 7.52, 13.44], [-5.33, 3.76, 13.44], [-5.32, 1.88, 13.66], [-1.47, 3.92, 14.67], [-3.93, 7.37, 14.67], [-1.28, 7.37, 14.89], [-4.12, 3.92, 14.89], [-2.67, 1.88, 15.89], [-5.32, 1.88, 16.11], [-5.35, 5.64, 16.11], [-2.68, 3.76, 16.11], [-2.72, 7.52, 16.11], [-2.7, 5.64, 16.33], [-4.09, 0.16, 17.34], [-1.25, 3.61, 17.34], [-3.9, 3.61, 17.56], [-1.44, 0.16, 17.56], [-5.35, 5.64, 18.56], [-2.7, 5.64, 18.78], [-2.67, 1.88, 18.78], [-5.37, 7.52, 18.78], [-5.33, 3.76, 18.78], [-5.32, 1.88, 19.0], [-1.46, 3.89, 20.0], [-3.94, 7.37, 20.03], [-1.28, 7.41, 20.26], [-4.11, 3.9, 20.26], [-2.7, 1.88, 21.26], [-5.29, 1.9, 21.47], [-5.34, 5.65, 21.47], [-2.68, 3.74, 21.49], [-2.65, 0.02, 21.51], [-2.64, 5.65, 21.67], [-4.08, 0.09, 22.66], [-1.2, 3.54, 22.59], [-3.86, 3.68, 23.05], [-1.46, 0.23, 23.11], [-5.41, 5.69, 23.99], [-2.7, 5.61, 24.19], [-2.73, 1.96, 24.57], [-5.2, 0.04, 24.07], [-5.44, 3.8, 24.14], [-10.47, 1.97, 24.74], [-1.62, 3.83, 25.14], [-4.05, 7.46, 25.41], [-8.98, 3.73, 7.04], [-6.97, 0.03, 7.05], [-10.65, 5.64, 7.92], [-8.0, 5.64, 7.97], [-7.97, 1.88, 8.02], [-0.27, 7.5, 8.15], [-10.43, 3.78, 8.15], [-0.02, 1.88, 8.1], [-6.76, 3.82, 9.17], [-9.25, 7.46, 9.18], [-6.56, 7.45, 9.66], [-9.45, 3.83, 9.66], [-7.97, 1.88, 10.61], [-0.02, 1.88, 10.75], [-10.65, 5.64, 10.77], [-7.98, 3.75, 10.76], [-7.96, 0.01, 10.76], [-8.0, 5.64, 10.89], [-9.4, 0.11, 11.98], [-6.54, 3.65, 11.97], [-9.18, 3.64, 12.25], [-6.76, 0.12, 12.25], [-10.65, 5.64, 13.22], [-8.0, 5.64, 13.44], [-7.97, 1.88, 13.44], [-10.67, 7.52, 13.44], [-10.64, 3.76, 13.44], [-10.62, 1.88, 13.66], [-6.77, 3.92, 14.67], [-9.23, 7.37, 14.67], [-6.58, 7.37, 14.89], [-9.42, 3.92, 14.89], [-7.97, 1.88, 15.89], [-10.62, 1.88, 16.11], [-10.65, 5.64, 16.11], [-7.99, 3.76, 16.11], [-8.02, 7.52, 16.11], [-8.0, 5.64, 16.33], [-9.39, 0.16, 17.34], [-6.55, 3.61, 17.34], [-9.2, 3.61, 17.56], [-6.74, 0.16, 17.56], [-10.65, 5.64, 18.56], [-8.0, 5.64, 18.78], [-7.97, 1.88, 18.78], [-10.67, 7.52, 18.78], [-10.64, 3.76, 18.78], [-10.62, 1.88, 19.0], [-6.77, 3.89, 20.01], [-9.25, 7.4, 20.01], [-6.6, 7.4, 20.25], [-9.41, 3.87, 20.24], [-7.96, 1.88, 21.33], [-0.03, 1.85, 21.4], [-0.06, 5.61, 21.42], [-7.98, 3.77, 21.47], [-7.97, 0.0, 21.45], [-8.04, 5.65, 21.64], [-9.43, 0.14, 22.66], [-6.53, 3.69, 22.64], [-9.21, 3.62, 23.03], [-6.76, 0.08, 23.02], [-10.62, 5.57, 23.88], [-8.06, 5.73, 24.14], [-7.92, 1.89, 24.11], [-10.63, 7.41, 24.11], [-0.19, 3.73, 24.06], [-5.34, 1.91, 24.23], [-7.03, 3.95, 25.2], [-9.23, 7.44, 25.26], [-10.25, 4.96, 48.32], [-4.13, 0.11, 48.96], [-3.44, 6.57, 46.87], [-0.9, 6.72, 46.84], [-10.49, 5.32, 44.77], [-4.21, 0.23, 44.8], [-3.45, 6.58, 42.78], [-0.9, 6.72, 42.78], [-10.5, 5.32, 40.76], [-4.23, 0.25, 40.76], [-3.45, 6.58, 38.74], [-0.9, 6.72, 38.74], [-10.5, 5.32, 36.72], [-4.23, 0.25, 36.72], [-3.45, 6.58, 34.71], [-0.9, 6.72, 34.71], [-10.5, 5.32, 32.69], [-4.23, 0.25, 32.69], [-3.39, 6.55, 30.74], [-0.86, 6.72, 30.62], [-10.62, 5.33, 28.49], [-4.29, 0.37, 28.94], [-3.64, 6.72, 26.99], [-1.19, 6.93, 26.64], [-3.15, 2.46, 48.32], [-7.71, 5.12, 48.96], [-6.95, 4.07, 46.87], [-4.41, 4.22, 46.84], [-3.4, 2.81, 44.77], [-7.79, 5.24, 44.8], [-6.96, 4.08, 42.78], [-4.41, 4.22, 42.78], [-3.41, 2.82, 40.76], [-7.81, 5.26, 40.76], [-6.96, 4.08, 38.74], [-4.41, 4.22, 38.74], [-3.41, 2.82, 36.72], [-7.81, 5.26, 36.72], [-6.96, 4.08, 34.71], [-4.41, 4.22, 34.71], [-3.41, 2.82, 32.69], [-7.81, 5.26, 32.69], [-6.98, 4.07, 30.65], [-4.39, 4.21, 30.64], [-3.23, 2.85, 28.64], [-7.87, 5.22, 28.62], [-6.7, 3.8, 26.96], [-4.3, 4.24, 26.65], [-6.73, 7.47, 48.32], [-0.62, 2.62, 48.96], [-10.47, 1.56, 46.87], [-7.92, 1.71, 46.84], [-6.92, 0.3, 44.77], [-0.69, 2.73, 44.8], [-10.47, 1.57, 42.78], [-7.92, 1.71, 42.78], [-6.92, 0.31, 40.76], [-0.71, 2.76, 40.76], [-10.47, 1.57, 38.74], [-7.92, 1.71, 38.74], [-6.92, 0.31, 36.72], [-0.71, 2.76, 36.72], [-10.47, 1.57, 34.71], [-7.92, 1.71, 34.71], [-6.92, 0.31, 32.69], [-0.71, 2.76, 32.69], [-10.51, 1.62, 30.59], [-7.98, 1.74, 30.77], [-6.93, 0.15, 28.97], [-0.58, 2.71, 28.43], [-10.02, 1.21, 26.43], [-7.59, 1.57, 26.98]], "relaxed_positions_A": [[-3.67, 3.73, 7.04], [-1.67, 0.03, 7.05], [-5.35, 5.64, 7.92], [-2.7, 5.64, 7.97], [-2.67, 1.88, 8.02], [-5.58, 7.5, 8.15], [-5.13, 3.78, 8.15], [-5.32, 1.88, 8.1], [-1.46, 3.82, 9.17], [-3.95, 7.46, 9.18], [-1.26, 7.45, 9.66], [-4.15, 3.83, 9.66], [-2.67, 1.88, 10.61], [-5.32, 1.88, 10.75], [-5.35, 5.64, 10.77], [-2.68, 3.75, 10.76], [-2.66, 0.01, 10.76], [-2.7, 5.64, 10.89], [-4.1, 0.11, 11.98], [-1.24, 3.65, 11.97], [-3.88, 3.64, 12.25], [-1.45, 0.12, 12.25], [-5.35, 5.64, 13.22], [-2.7, 5.64, 13.44], [-2.67, 1.88, 13.44], [-5.37, 7.52, 13.44], [-5.33, 3.76, 13.44], [-5.32, 1.88, 13.66], [-1.47, 3.92, 14.67], [-3.93, 7.37, 14.67], [-1.28, 7.37, 14.89], [-4.12, 3.92, 14.89], [-2.67, 1.88, 15.89], [-5.32, 1.88, 16.11], [-5.35, 5.64, 16.11], [-2.68, 3.76, 16.11], [-2.72, 7.52, 16.11], [-2.7, 5.64, 16.33], [-4.09, 0.16, 17.34], [-1.25, 3.61, 17.34], [-3.9, 3.61, 17.56], [-1.44, 0.16, 17.56], [-5.35, 5.64, 18.56], [-2.7, 5.64, 18.78], [-2.67, 1.88, 18.78], [-5.37, 7.52, 18.78], [-5.33, 3.76, 18.78], [-5.32, 1.88, 19.0], [-1.49, 3.91, 19.97], [-3.91, 7.35, 19.99], [-1.25, 7.4, 20.28], [-4.14, 3.92, 20.27], [-2.71, 1.88, 21.21], [-5.29, 1.91, 21.47], [-5.34, 5.65, 21.47], [-2.68, 3.75, 21.48], [-2.65, 0.02, 21.49], [-2.63, 5.65, 21.69], [-4.11, 0.11, 22.61], [-1.19, 3.53, 22.55], [-3.86, 3.66, 23.01], [-1.48, 0.26, 23.1], [-5.42, 5.7, 23.93], [-2.7, 5.61, 24.19], [-2.76, 1.97, 24.48], [-5.2, 0.04, 24.04], [-5.45, 3.81, 24.12], [-10.45, 1.97, 24.71], [-1.61, 3.82, 25.11], [-4.02, 7.46, 25.36], [-8.98, 3.73, 7.04], [-6.97, 0.03, 7.05], [-10.65, 5.64, 7.92], [-8.0, 5.64, 7.97], [-7.97, 1.88, 8.02], [-0.27, 7.5, 8.15], [-10.43, 3.78, 8.15], [-0.02, 1.88, 8.1], [-6.76, 3.82, 9.17], [-9.25, 7.46, 9.18], [-6.56, 7.45, 9.66], [-9.45, 3.83, 9.66], [-7.97, 1.88, 10.61], [-0.02, 1.88, 10.75], [-10.65, 5.64, 10.77], [-7.98, 3.75, 10.76], [-7.96, 0.01, 10.76], [-8.0, 5.64, 10.89], [-9.4, 0.11, 11.98], [-6.54, 3.65, 11.97], [-9.18, 3.64, 12.25], [-6.76, 0.12, 12.25], [-10.65, 5.64, 13.22], [-8.0, 5.64, 13.44], [-7.97, 1.88, 13.44], [-10.67, 7.52, 13.44], [-10.64, 3.76, 13.44], [-10.62, 1.88, 13.66], [-6.77, 3.92, 14.67], [-9.23, 7.37, 14.67], [-6.58, 7.37, 14.89], [-9.42, 3.92, 14.89], [-7.97, 1.88, 15.89], [-10.62, 1.88, 16.11], [-10.65, 5.64, 16.11], [-7.99, 3.76, 16.11], [-8.02, 7.52, 16.11], [-8.0, 5.64, 16.33], [-9.39, 0.16, 17.34], [-6.55, 3.61, 17.34], [-9.2, 3.61, 17.56], [-6.74, 0.16, 17.56], [-10.65, 5.64, 18.56], [-8.0, 5.64, 18.78], [-7.97, 1.88, 18.78], [-10.67, 7.52, 18.78], [-10.64, 3.76, 18.78], [-10.62, 1.88, 19.0], [-6.8, 3.91, 19.98], [-9.21, 7.39, 19.97], [-6.57, 7.38, 20.26], [-9.44, 3.88, 20.25], [-7.96, 1.88, 21.27], [-0.02, 1.85, 21.4], [-0.06, 5.6, 21.41], [-7.98, 3.76, 21.46], [-7.97, 0.0, 21.44], [-8.05, 5.65, 21.64], [-9.46, 0.15, 22.61], [-6.52, 3.68, 22.6], [-9.2, 3.61, 23.01], [-6.79, 0.08, 23.01], [-10.62, 5.58, 23.84], [-8.07, 5.72, 24.08], [-7.93, 1.88, 24.11], [-10.64, 7.43, 24.09], [-0.19, 3.72, 24.04], [-5.34, 1.9, 24.18], [-7.03, 3.96, 25.17], [-9.21, 7.44, 25.21], [-10.23, 4.96, 48.32], [-4.12, 0.1, 48.96], [-3.42, 6.57, 46.87], [-0.88, 6.72, 46.84], [-10.48, 5.31, 44.77], [-4.19, 0.22, 44.8], [-3.43, 6.58, 42.78], [-0.88, 6.72, 42.77], [-10.48, 5.32, 40.76], [-4.21, 0.24, 40.76], [-3.43, 6.58, 38.74], [-0.88, 6.72, 38.74], [-10.48, 5.32, 36.72], [-4.21, 0.24, 36.72], [-3.43, 6.58, 34.71], [-0.88, 6.72, 34.71], [-10.48, 5.32, 32.69], [-4.21, 0.24, 32.69], [-3.37, 6.56, 30.73], [-0.84, 6.7, 30.6], [-10.6, 5.3, 28.48], [-4.29, 0.38, 28.92], [-3.64, 6.75, 26.96], [-1.18, 6.93, 26.61], [-3.14, 2.45, 48.32], [-7.69, 5.12, 48.96], [-6.94, 4.06, 46.87], [-4.39, 4.21, 46.84], [-3.38, 2.8, 44.77], [-7.77, 5.23, 44.8], [-6.94, 4.07, 42.78], [-4.39, 4.21, 42.77], [-3.39, 2.81, 40.76], [-7.79, 5.26, 40.76], [-6.94, 4.07, 38.74], [-4.39, 4.21, 38.74], [-3.39, 2.81, 36.72], [-7.79, 5.26, 36.72], [-6.94, 4.07, 34.71], [-4.39, 4.21, 34.71], [-3.39, 2.81, 32.69], [-7.79, 5.26, 32.69], [-6.96, 4.06, 30.65], [-4.37, 4.21, 30.62], [-3.21, 2.85, 28.62], [-7.87, 5.24, 28.63], [-6.7, 3.84, 26.94], [-4.29, 4.26, 26.62], [-6.71, 7.46, 48.32], [-0.6, 2.61, 48.96], [-10.45, 1.55, 46.87], [-7.91, 1.7, 46.84], [-6.9, 0.3, 44.77], [-0.68, 2.73, 44.8], [-10.46, 1.56, 42.78], [-7.91, 1.7, 42.77], [-6.91, 0.3, 40.76], [-0.7, 2.75, 40.76], [-10.46, 1.56, 38.74], [-7.91, 1.7, 38.74], [-6.91, 0.3, 36.72], [-0.7, 2.75, 36.72], [-10.46, 1.56, 34.71], [-7.91, 1.7, 34.71], [-6.91, 0.3, 32.69], [-0.7, 2.75, 32.69], [-10.49, 1.61, 30.59], [-7.96, 1.73, 30.76], [-6.92, 0.17, 28.95], [-0.56, 2.68, 28.41], [-10.0, 1.2, 26.41], [-7.6, 1.61, 26.97]], "largest_force_eV_per_A": 0.009}, "notes_on_the_results": {"warnings": ["PrAlO₃'s bare levels, and so the dipole, are those of its partly filled plane, and may be far from a real surface's. So may the line-up, where the crystals hardly bond."]}, "run_times": ["structure search with the learned potential PET-MAD and D3 (212 atoms): 823 s on 16 vCPUs (AMD EPYC).", "r²SCAN+rVV10 potentials and edges of a bulk crystal in our DFT code, 2 runs (4 to 10 atoms): 4 to 10 s each on 16 vCPUs (AMD EPYC).", "HSE06 band edges of a bulk crystal in our DFT code (10 atoms): 59 s on 16 vCPUs (AMD EPYC).", "HSE06 band edges of a bulk crystal in our DFT code (4 atoms): 7 s on 16 vCPUs (AMD EPYC).", "r²SCAN+rVV10 relaxation of a slab in our DFT code, 7 runs (72 to 212 atoms): 62 to 3,121 s each on 16 vCPUs (Intel Xeon).", "r²SCAN+rVV10 single point of a slab in our DFT code, 7 runs (72 to 212 atoms): 60 to 492 s each on 16 vCPUs (Intel Xeon)."]}